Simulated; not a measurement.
{"property": "nucleation of a metal on a surface: a small cluster, flat against heaped", "metal": "Al", "atoms": 4, "substrate": "θ-TaN(0001), with a full layer of NH in the places of the next N", "series": ["Al clusters on θ-TaN(0001), with a full layer of NH in the places of the next N, by the number of atoms", "Clusters of 4 atoms on θ-TaN(0001), with a full layer of NH in the places of the next N, by the metal", "Clusters of 4 Al atoms, by the substrate"], "slab": "The slab was cut from the bulk crystal, with 7 atomic layers, and Ta outermost on both sides before its top was covered. The lowest 3 are held at the bulk's places. Its cell has 108 atoms. θ-TaN has the structure of WC, and isn't the usual hexagonal phase, ε. Barrier films are mostly cubic or amorphous. The full, ordered layer is an idealised ending.", "method": "Plane-wave PAW DFT, with a dipole correction, a 3×3 k-mesh and 0.15 eV of Gaussian smearing, from which the energies are extrapolated to none. PBEsol (cutoff 510 eV) chose the structures. r²SCAN+rVV10 (510 eV) and RPBE (510 eV) relaxed those again wherever they give a value, with no wider search. All are on r²SCAN+rVV10's lattice. In the DFT code each final energy had a search for lower electronic states with collinear spins, which doesn't try every magnetic order. There is no spin–orbit, zero-point or thermal term, and no vibrations were calculated. The free atom is in each method's lowest state, which needn't be the real atom's.", "search": "The learned potentials PET-MAD-S v1.6.0 and PET-OMat-S v1.0.0 (with D3) and a third one relaxed 522 random, grown and altered starts, some of them as deep as the lone adatom, and any that split or came within 4.3 Å of its periodic image was dropped. PBEsol at 450 eV on a 2×2 k-mesh shifted off Γ began to relax 42 of their low structures, and went on with 19, of which 7 had the full settings. A potential also chose some of the relaxations' steps, but every structure here ends on DFT's own forces (at most 0.06 eV/Å, or 0.08 in the other relaxed methods).", "definitions": "A cluster is heaped if an atom sits on top of others, or stands over 1.2 Å above one and clearly further from the slab, so an upright one counts. Any other is called flat, and can be tilted, puckered or even three-dimensional. Either may be a saddle. One under which a bond of the slab has parted counts apart, as reacted. Reactions, alloying and defects weren't searched for. But for their difference, the energies are of the lower of flat and heaped, and a positive binding is a gain.", "known_errors": "This method missed our own marks against measurements. In r²SCAN+rVV10, dimers' binding on metals had a median error of 47% (0.09 eV; always guessing the measured median gives 34%), too strong in 6 of 14, with the right sign in 10 of 11 changes over 0.1 eV. Lone atoms' binding, nearly all on metals, had a median error of 26% (0.53 eV; always guessing the measured median gives 15%), too strong in 21 of 26, with the right sign in 48 of 62 changes over 0.1 eV. Whether the flat cluster of six is the lower gave the observed wetting in 50 of 59 pairs, and wrongly said 'wets' in 9 and 'does not wet' in 0, while guessing that metals alone are wetted gets 50. No nitride, silica or passivated face was among these. A search of twice the effort from another seed, on 25 random pairs of this sort, ended over 0.1 eV lower for 8 of 129 structures and as much higher for 1 (by at most 1.2 eV, or 11% of that one's binding against free atoms). It found 6 forms that the first hadn't, and missed 3. With a denser mesh (and a metal one layer thicker) or a wider sheet, the binding per atom of 12 clusters of four against free atoms moved by at most 0.09 eV (2%). Heaped less flat moved by at most 0.11 eV (10% of its mean size), but for one case whose new search missed the lowest heap, by 2.0 eV.", "doubts": ["Some of these results are doubtful; see the notes after them."], "energies_eV": {"heaped less flat, for the whole cluster (positive if flat is lower)": {"PBEsol": -0.7, "r²SCAN+rVV10": -0.91, "RPBE": -1.15}, "binding per atom, against lone adatoms": {"PBEsol": -0.5, "r²SCAN+rVV10": -0.6, "RPBE": -0.4}, "binding of the last atom, against a lone adatom": {"PBEsol": -0.57, "r²SCAN+rVV10": -0.55, "RPBE": -0.54}, "energy per atom over the bulk metal": {"PBEsol": 0.52, "r²SCAN+rVV10": 0.33, "RPBE": 0.6}, "binding per atom, against free atoms": {"PBEsol": 3.29, "r²SCAN+rVV10": 3.41, "RPBE": 2.56}, "binding against two clusters, of 2 and 2 atoms": {"PBEsol": -0.77, "r²SCAN+rVV10": -0.96, "RPBE": -0.28}}, "agreement_on_the_sign": {"heaped less flat, for the whole cluster (positive if flat is lower)": "all 3 methods agree", "binding per atom, against lone adatoms": "all 3 methods agree"}, "reacted_over_the_lowest_intact_in_PBEsol_eV": -2.22, "structures_in_PBEsol": {"surface_cell_ang": [[10.15, 0.0], [-5.07, 8.79]], "flat": {"shape": "planar", "raised_atoms": 0, "distances_between_neighbours_ang": [2.89, 2.89, 2.9], "each_atom's_nearest_in_the_slab_ang": ["N 2.08, N 2.09, N 2.09, H 2.36, H 2.36, H 2.36", "N 1.94, N 2.01, N 2.07", "N 1.94, N 2.01, N 2.07", "N 1.94, N 2.01, N 2.07"], "heights_over_the_clean_slab's_highest_atom_but_H_ang": [1.49, 1.29, 1.29, 1.29], "largest_move_of_a_slab_atom_but_H_ang": 0.22, "bader_charge_e": 5.22, "atoms'_Hirshfeld_moments_muB": [0.0, 0.0, 0.0, 0.0], "moment_of_the_cell_muB": 0.0, "work_function_eV": 3.93, "binding_within_the_cluster_lifted_off_and_frozen_eV": 5.14, "binding_of_that_frozen_cluster_to_the_slab_eV": 7.3, "distance_to_its_periodic_image_ang": 5.2, "atoms_from_its_middle_ang": ["Al 0.00 0.00 0.15", "Al -2.54 -1.37 -0.05", "Al 2.46 -1.52 -0.05", "Al 0.08 2.89 -0.05"], "nearest_slab_atoms_ang": ["N 1.71 -2.88 -1.21", "N -3.35 -0.05 -1.21", "N 1.63 2.92 -1.21", "N -0.80 4.31 -1.16", "N 4.13 -1.46 -1.16", "N -3.33 -2.84 -1.16", "N -0.88 1.41 -1.13", "N -0.78 -1.46 -1.13", "N 1.65 0.05 -1.13", "H -0.47 -2.22 -0.50", "H -1.69 1.51 -0.49", "H 2.17 0.70 -0.50", "H 2.40 2.91 -0.51", "H 1.32 -3.54 -0.51", "H -3.73 0.62 -0.51", "H -1.17 4.87 -0.38", "H 4.80 -1.43 -0.38", "H -3.64 -3.44 -0.38", "Ta 0.85 1.47 -2.58", "Ta -1.70 0.00 -2.58", "Ta 0.85 -1.47 -2.58", "Ta 3.40 -2.96 -2.55", "Ta 0.86 4.42 -2.55", "Ta -4.26 -1.46 -2.55", "Ta -1.71 2.93 -2.56", "Ta -1.69 -2.94 -2.56", "Ta 3.39 0.01 -2.56"]}, "heaped": {"shape": "three-dimensional", "raised_atoms": 1, "distances_between_neighbours_ang": [2.64, 2.64, 2.64, 2.99, 2.99, 2.99], "each_atom's_nearest_in_the_slab_ang": ["N 1.91, N 2.00, N 2.00", "N 1.91, N 2.00, N 2.00", "N 1.91, N 2.00, N 2.00", "N 3.48"], "heights_over_the_clean_slab's_highest_atom_but_H_ang": [1.31, 1.31, 1.31, 3.31], "largest_move_of_a_slab_atom_but_H_ang": 0.25, "bader_charge_e": 4.28, "atoms'_Hirshfeld_moments_muB": [0.0, 0.0, 0.0, 0.7], "moment_of_the_cell_muB": 0.9, "work_function_eV": 3.68, "binding_within_the_cluster_lifted_off_and_frozen_eV": 6.49, "binding_of_that_frozen_cluster_to_the_slab_eV": 6.65, "distance_to_its_periodic_image_ang": 7.7, "atoms_from_its_middle_ang": ["Al 1.72 0.00 -0.50", "Al -0.86 1.49 -0.50", "Al -0.86 -1.49 -0.50", "Al 0.00 0.00 1.50"], "nearest_slab_atoms_ang": ["N -1.64 2.84 -1.62", "N 3.28 0.00 -1.62", "N -1.64 -2.84 -1.62", "N 0.83 1.45 -1.56", "N 0.83 -1.45 -1.56", "N -1.67 0.00 -1.56", "H 1.32 2.29 -1.17", "H -2.64 0.00 -1.17", "H 1.32 -2.29 -1.17", "H -2.05 3.56 -0.99", "H -2.05 -3.56 -0.99", "H 4.11 0.00 -0.99", "Ta -0.01 2.95 -3.04", "Ta -0.01 -2.95 -3.04", "Ta 2.56 -1.47 -3.04", "Ta -2.55 1.48 -3.04", "Ta -2.55 -1.48 -3.04", "Ta 2.56 1.47 -3.04", "Ta 0.00 0.00 -3.07", "H 0.76 4.44 -0.75", "H 3.47 -2.88 -0.75", "H 0.76 -4.44 -0.75", "H 3.47 2.88 -0.75", "H -4.23 1.56 -0.75", "H -4.23 -1.56 -0.75"]}, "reacted": {"shape": "three-dimensional", "distances_between_neighbours_ang": [2.72, 2.72, 2.9, 2.9, 2.93, 3.06], "each_atom's_nearest_in_the_slab_ang": ["N 1.92, N 1.93, N 2.01", "H 1.90", "H 1.69, N 1.88, N 1.88, N 1.91", "N 1.92, N 1.93, N 2.01"], "heights_over_the_clean_slab's_highest_atom_but_H_ang": [1.21, 3.44, 1.1, 1.21], "slab_bonds_parted": {"H–N": 1}, "largest_move_of_a_slab_atom_but_H_ang": 0.19, "bader_charge_e": 5.46, "atoms'_Hirshfeld_moments_muB": [0.0, 0.2, 0.0, 0.0], "moment_of_the_cell_muB": 0.3, "work_function_eV": 3.8, "distance_to_its_periodic_image_ang": 7.7, "atoms_from_its_middle_ang": ["Al -1.65 -0.08 -0.53", "Al -0.11 0.20 1.70", "Al 0.87 -1.51 -0.64", "Al 0.89 1.39 -0.53"], "nearest_slab_atoms_ang": ["H 0.78 -1.35 1.04", "N 0.08 -2.94 -1.56", "N 2.51 -1.54 -1.56", "N 0.05 -0.08 -1.60", "N 0.08 2.78 -1.57", "N -2.45 1.32 -1.57", "N -2.45 -1.48 -1.58", "N 2.51 1.39 -1.58", "H 3.26 1.32 -0.88", "H -2.78 -2.17 -0.88", "H -0.35 3.41 -0.88", "H -2.78 2.01 -0.88", "H -0.36 -3.59 -0.88", "H 3.29 -1.48 -0.88", "Ta 1.75 -0.07 -2.98", "Ta -0.81 -1.55 -2.98", "Ta 1.76 -3.05 -2.95", "Ta -0.80 1.39 -2.96", "Ta 1.76 2.88 -2.95", "Ta -3.38 -0.08 -2.95", "H -4.96 -0.08 -0.69", "H 2.55 4.26 -0.69", "H 2.56 -4.43 -0.69"]}}, "lone_adatom": {"binding_against_the_free_atom_eV": {"PBEsol": 3.78, "r²SCAN+rVV10": 4.0, "RPBE": 2.96}, "in_PBEsol": {"each_atom's_nearest_in_the_slab_ang": ["N 1.90, N 1.90, N 1.90"], "heights_over_the_clean_slab's_highest_atom_but_H_ang": [1.12], "largest_move_of_a_slab_atom_but_H_ang": 0.16, "bader_charge_e": 1.61, "atoms'_Hirshfeld_moments_muB": [0.5], "moment_of_the_cell_muB": 0.8, "work_function_eV": 3.07}}, "free_atom's_unpaired_electrons": {"PBEsol": 1.0, "r²SCAN+rVV10": 1.0, "RPBE": 1.0}, "bulk_metal_cohesive_energy_eV": {"PBEsol": 3.81, "r²SCAN+rVV10": 3.74, "RPBE": 3.16}, "clean_slab_in_PBEsol": {"work_function_eV": 2.85}, "other_runs": "Those of the lone adatom, the clean slab and the other references are in this pair's record of two atoms, and each smaller cluster's in its own.", "notes_on_the_results": {"doubts": ["The lone adatom is only metastable. A separate search found one that stretches or opens a bond of the surface, and is more strongly bound by 0.87 eV in r²SCAN+rVV10 (18% of its binding) and 0.94 eV in RPBE (24% of its binding).", "With 3 and 4 Al a reacted structure lies lower in PBEsol, so the intact ones that the energies use are only metastable.", "The program questioned the state or energy of the flat cluster of 3 in r²SCAN+rVV10 (unconfirmed_state), the flat cluster in r²SCAN+rVV10 (unconfirmed_state) and the clean slab in r²SCAN+rVV10 (lower_energy_magnetic_state).", "The clean slab is magnetic in r²SCAN+rVV10, which may be an artefact, and the energies there include whatever of that magnetism the metal quenches."]}, "run_times": ["relaxations with a learned potential, and not DFT, 5 runs (112 atoms): 2 to 26 s each on one shared H100.", "search for a cluster's structures on the learned potential PET-MAD-S v1.6.0 (112 atoms): 700 s on 8 vCPUs (AMD EPYC).", "search for a cluster's structures on the learned potential PET-OMat-S v1.0.0 (112 atoms): 663 s on 8 vCPUs (AMD EPYC).", "PBEsol points of a first look at a cluster, in the DFT code, 9 runs (112 atoms): 99 to 951 s each on 8 vCPUs (AMD EPYC, AMD EPYC 9755, Intel Xeon).", "PBEsol points of a first look at a cluster (first steps chosen on PET-MAD-S v1.6.0, corrected to them), in the DFT code, 8 runs (112 atoms): 119 to 388 s each on 8 vCPUs (AMD EPYC, AMD EPYC 9755, Intel Xeon).", "PBEsol points of a first look at a cluster (first steps chosen on PET-OMat-S v1.0.0, corrected to them), in the DFT code, 6 runs (112 atoms): 121 to 201 s each on 8 vCPUs (AMD EPYC, AMD EPYC 9755, Intel Xeon).", "PBEsol points that relax a cluster, in the DFT code (112 atoms): 928 s on 8 vCPUs (AMD EPYC 9755).", "PBEsol points that relax a cluster (first steps chosen on PET-MAD-S v1.6.0, corrected to them), in the DFT code (112 atoms): 167 s on 8 vCPUs (AMD EPYC 9755).", "PBEsol points that relax a cluster, with the search for lower states (first steps chosen on PET-OMat-S v1.0.0, corrected to them), in the DFT code (112 atoms): 904 s on 32 vCPUs (Intel Xeon).", "PBEsol points that relax a cluster, with the search for lower states, in the DFT code, 3 runs (112 atoms): 523 to 1,047 s each on 32 vCPUs (AMD EPYC, Intel Xeon).", "PBEsol points that relax a cluster, with the search for lower states (first steps chosen on PET-MAD-S v1.6.0, corrected to them), in the DFT code, 3 runs (112 atoms): 339 to 1,349 s each on 32 vCPUs (AMD EPYC).", "search for a cluster's structures at the lone adatom's depth, on the learned potential PET-MAD-S v1.6.0, 3 runs (112 atoms): 163 to 269 s each on 16 vCPUs (AMD EPYC).", "search for a cluster's structures at the lone adatom's depth, on the learned potential PET-OMat-S v1.0.0, 3 runs (112 atoms): 82 to 187 s each on 16 vCPUs (AMD EPYC, Intel Xeon).", "PBEsol points of a first look at a cluster (first steps chosen on PET-MAD-S v1.6.0, corrected to them), in the DFT code, 9 runs (112 atoms): 18 to 28 s each on one H100.", "PBEsol points of a first look at a cluster (first steps chosen on PET-OMat-S v1.0.0, corrected to them), in the DFT code, 8 runs (112 atoms): 17 to 24 s each on one H100.", "PBEsol points that relax a cluster (first steps chosen on PET-OMat-S v1.0.0, corrected to them), in the DFT code (112 atoms): 37 s on one H100.", "r²SCAN+rVV10 points that relax a cluster, with the search for lower states (first steps chosen on PET-MAD-S v1.6.0, corrected to them), in the DFT code, 2 runs (112 atoms): 1,598 to 2,935 s each on 32 vCPUs (Intel Xeon).", "RPBE points that relax a cluster, with the search for lower states (first steps chosen on PET-MAD-S v1.6.0, corrected to them), in the DFT code, 2 runs (112 atoms): 382 to 872 s each on 32 vCPUs (AMD EPYC, Intel Xeon).", "PBEsol single points of a cluster lifted off its slab, with the search for lower states, in the DFT code, 2 runs (4 atoms): 46 to 65 s each on 8 vCPUs (AMD EPYC, Intel Xeon)."]}